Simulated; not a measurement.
{"formula": "BaLa3Al2", "space_group": "Pmc2_1", "property": "magnetic ground state among collinear orders", "method": {"name": "r²SCAN", "program": "dft", "known_error": "On metals with no moment on V to Ni or in an f shell in our tests, it told rightly whether a magnet has a net moment or is an antiferromagnet in 4 of 7, gave moments to 7 of 18 that have no magnetic order, and made weak magnets' moments several times too large. Its competing phases and elements may have used any of our builds. Put on one zero, their energies agreed within 0.13 meV per atom in nine of ten, but about one magnetic run in fifty ended in another state."}, "values": {"magnetic_order": "none", "kind_of_order_is_decided_in_this_method": true, "net_moment_μB_per_formula_unit": 0.0}, "structure": {"cell": {"a": 5.528, "b": 10.014, "c": 7.054}, "sites": [["Ba", "2a", 0, 0.0486, 0], ["La", "2a", 0, 0.3343, 0.2879], ["La", "2b", 0.5, 0.1731, 0.7167], ["La", "2b", 0.5, 0.4546, -0.002], ["Al", "2a", 0, 0.35, 0.7698], ["Al", "2b", 0.5, 0.1669, 0.2415]], "relaxed_in": "r²SCAN", "starting_structure": "a guess, made by putting other elements into a known structure and scaling its cell"}, "ground_state": {"method": "r²SCAN", "program": "dft", "energy_above_hull_meV_per_atom": 94}, "notes_on_the_results": {"notes": ["No lower state came from starting with parallel or opposed spins. The first, coarse run had moments, which died in the relaxation."]}}